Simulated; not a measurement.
{"material": "amorphous Ge₁₈S₅₇.₄Se₂₄.₆", "family": "chalcogenide glasses", "design": {"Ge": 18, "As": 0, "Sb": 0, "Si": 0, "Ga": 0, "chalcogens": {"S": 70, "Se": 30}}, "nominal_atomic_percent": {"Ge": 18, "S": 57.4, "Se": 24.6}, "method": "One small cell of this glass, which a learned potential quenched from the melt. r²SCAN-D3 in the DFT code relaxed the atoms without spin, in a cell whose volume the potential had set, and HSE06 was run on the result. A gap lies between a cell's highest filled and lowest empty levels at Γ. The gap without tail states leaves about four orbitals per hundred atoms out of each band. The formation energy is from the elements' crystals, with no correction. The quench is many orders of magnitude faster than any real melt's, and the glass has no hydrogen or pores, so a deposited film may be denser or lighter. This composition may crystallise or unmix when it is really melted. In tests r²SCAN-D3 lowered the potential's resting cells by 20 to 75 meV/atom, so the potential's structures are approximate.", "check_against_measurements": "None of these values has been checked against measurements.", "atoms_in_the_cell": {"Ge": 15, "S": 47, "Se": 20}, "shows_crystalline_order": false, "formation_energy_ev_per_atom": -0.106, "r2scan_gap_ev": 1.621, "r2scan_gap_without_tail_states_ev": 2.203, "hse06_gap_ev": 2.316, "hse06_gap_without_tail_states_ev": 2.91, "relaxation": {"converged": true, "steps": 33, "energy_change_ev": -2.848, "largest_force_left_ev_per_angstrom": 0.057}, "structure_from_the_learned_potential": {"cubic_cell_side_angstrom": 13.547, "positions_angstrom": {"Ge": [[13.288, 5.883, 5.964], [12.432, 1.896, 7.538], [2.209, 3.907, 1.392], [3.638, 6.946, 12.504], [13.459, 12.798, 5.745], [2.486, 7.939, 6.27], [7.542, 5.8, 4.978], [0.385, 6.14, 0.045], [2.209, 0.869, 7.568], [6.832, 7.96, 10.901], [5.574, 9.227, 5.588], [6.265, 0.193, 1.952], [10.757, 3.883, 4.876], [12.885, 9.296, 6.259], [8.055, 2.826, 3.064]], "S": [[12.759, 7.667, 4.759], [10.52, 2.224, 6.354], [6.455, 3.769, 9.579], [7.167, 11.699, 1.525], [9.706, 5.745, 5.549], [10.2, 3.279, 2.807], [11.619, 8.528, 9.443], [2.043, 12.559, 6.344], [11.901, 5.621, 7.73], [12.308, 13.307, 0.492], [13.094, 0.74, 4.072], [4.107, 3.806, 0.147], [8.273, 6.984, 9.438], [12.816, 10.925, 4.74], [12.517, 7.881, 0.04], [6.256, 5.144, 6.714], [5.494, 11.092, 11.571], [12.42, 10.088, 10.445], [5.526, 0.259, 8.075], [4.529, 8.053, 7.164], [10.675, 6.95, 0.208], [5.001, 11.877, 7.578], [6.34, 12.979, 11.907], [1.17, 9.249, 7.53], [7.479, 3.87, 7.804], [7.533, 1.82, 1.136], [6.556, 11.063, 6.527], [4.783, 0.615, 12.399], [1.545, 9.648, 12.628], [1.898, 5.797, 6.523], [7.411, 7.735, 13.058], [6.823, 4.685, 3.167], [1.701, 6.09, 11.789], [12.35, 13.201, 7.647], [12.906, 4.281, 4.472], [9.341, 5.713, 10.587], [5.806, 0.534, 4.125], [0.639, 2.892, 0.103], [2.557, 8.471, 4.091], [0.917, 2.545, 6.827], [1.903, 11.938, 10.045], [1.611, 5.998, 1.903], [11.087, 0.819, 12.8], [8.212, 11.391, 3.256], [4.916, 5.688, 0.33], [12.664, 4.285, 0.034], [4.294, 1.614, 7.147]], "Se": [[2.556, 2.738, 3.427], [4.128, 0.093, 0.897], [3.418, 9.047, 0.07], [9.438, 8.623, 12.978], [2.014, 0.579, 9.913], [1.827, 11.821, 12.271], [11.391, 13.421, 10.803], [3.953, 10.16, 4.095], [10.637, 11.186, 11.199], [12.2, 2.728, 9.766], [13.139, 4.897, 9.394], [9.998, 12.655, 3.111], [11.047, 11.657, 1.243], [7.02, 10.23, 10.233], [7.989, 4.038, 11.165], [10.866, 9.368, 7.543], [4.682, 7.135, 10.397], [7.314, 8.111, 4.411], [7.66, 1.406, 4.935], [1.444, 0.706, 2.941]]}}, "structure_relaxed_by_dft": {"cubic_cell_side_angstrom": 13.547, "positions_angstrom": {"Ge": [[13.527, 5.929, 6.263], [12.631, 1.704, 7.657], [2.357, 3.572, 1.432], [3.363, 7.303, 13.036], [13.382, 12.723, 5.599], [2.69, 8.034, 6.226], [7.672, 5.848, 5.154], [0.147, 5.813, 0.477], [2.332, 0.52, 7.4], [6.646, 7.752, 11.221], [5.809, 9.334, 5.53], [6.363, 0.558, 1.604], [10.865, 3.893, 5.218], [13.058, 9.342, 6.371], [8.249, 2.961, 3.122]], "S": [[12.856, 7.609, 5.002], [10.693, 2.108, 6.548], [6.775, 3.713, 9.475], [7.272, 12.099, 1.051], [9.721, 5.635, 6.033], [10.436, 3.305, 3.117], [11.758, 8.768, 9.777], [2.021, 12.533, 5.812], [12.428, 5.928, 8.223], [11.55, 0.583, 0.015], [12.789, 0.755, 4.084], [4.414, 4.28, 0.74], [7.873, 6.882, 9.483], [12.685, 10.815, 4.738], [11.884, 6.905, 1.185], [6.121, 5.128, 6.638], [5.118, 11.037, 11.062], [11.842, 10.372, 11.038], [5.641, 0.232, 7.994], [4.722, 8.235, 7.141], [10.824, 6.719, 12.914], [5.461, 11.793, 7.737], [6.465, 12.592, 11.618], [1.399, 9.321, 7.532], [6.981, 3.44, 7.411], [7.765, 2.225, 1.085], [6.931, 11.073, 6.392], [5.434, 0.734, 11.819], [1.266, 10.195, 13.292], [2.2, 5.86, 6.457], [7.501, 7.665, 13.286], [7.177, 4.902, 3.198], [1.327, 6.688, 12.329], [12.478, 13.025, 7.641], [13.03, 4.243, 4.925], [9.43, 5.858, 10.194], [5.753, 0.769, 3.747], [1.262, 2.938, 13.092], [2.832, 8.484, 4.043], [1.081, 2.309, 6.878], [0.793, 12.296, 10.301], [1.313, 5.34, 2.296], [9.868, 0.803, 12.453], [8.295, 11.523, 2.728], [4.367, 6.268, 1.227], [12.958, 3.792, 13.374], [4.337, 1.347, 6.806]], "Se": [[2.579, 1.821, 3.065], [4.376, 0.754, 0.286], [3.314, 9.549, 0.339], [9.532, 8.507, 12.889], [2.706, 13.312, 9.619], [1.163, 12.237, 12.474], [10.169, 13.445, 10.441], [4.171, 10.239, 4.082], [9.754, 11.2, 10.904], [12.415, 2.65, 9.839], [0.1, 4.607, 9.504], [10.093, 12.783, 2.933], [11.491, 12.2, 1.123], [6.64, 9.835, 10.05], [8.667, 3.674, 10.47], [11.165, 9.537, 7.792], [4.507, 6.743, 11.029], [7.509, 8.115, 4.412], [7.71, 1.239, 4.673], [0.741, 0.429, 2.52]]}}, "run_times": ["a learned potential's quench at 0.5 K/ps in LAMMPS, 4 melts to a run, 4 runs (399 to 401 atoms): 3,868 to 3,959 s each on 4 vCPUs (Intel Xeon).", "a learned potential's quench of 6 small cells in LAMMPS (80 atoms): 218 s on 4 vCPUs (AMD EPYC).", "r²SCAN-D3 relaxation, 6 runs (80 to 82 atoms): 127 to 462 s each on 16 vCPUs (AMD EPYC, Intel Xeon).", "r²SCAN-D3 single point, 6 runs (80 to 82 atoms): 7 to 13 s each on 16 vCPUs (AMD EPYC, Intel Xeon).", "HSE06 single point, 6 runs (80 to 82 atoms): 20 to 31 s each on 16 vCPUs (AMD EPYC)."]}